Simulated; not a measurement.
{"property": "how strain changes a point defect's energies", "host": "zinc-blende GaP", "formula": "GaP", "defect": "a vacancy of Ga paired with an interstitial H", "symbol": "v_Ga–H_i", "method": "Plane-wave PAW DFT, in a supercell of 256 sites with one k-point away from Γ, Gaussian smearing of 0.01 eV and no symmetry, at 0 K and without vibrations, dispersion or spin–orbit coupling. Each charge starts from its own lowest site, structure and spin, which a search of many sites, rebonded shapes and random moves had found in r²SCAN and HSE06, without strain and with an older build. Other low shapes or spins were tried again here, and any that came lower was taken. HSE06 relaxed the atoms to 0.005 eV/Å without strain, and to 0.01 at each strain of the series. DD-r²SCAN and r²SCAN each moved the atoms again, without strain. Each method has its own lattice and elastic constants, and its cutoff's middle is 510 eV in HSE06, 570 eV in DD-r²SCAN and 570 eV in r²SCAN. DD-r²SCAN is a dielectric-dependent global hybrid on r²SCAN, whose 10.7% of exact exchange is the inverse of r²SCAN's optical permittivity. G₀W₀ gives only the slope of the host's gap, on r²SCAN's orbitals and lattice and among 6×6×6 k-points. Each relaxed cell was searched for lower electronic states, with an open shell's net spin held. A strained one starts from the unstrained structure and magnetic order, so another form may come lower under strain. Dipoles come from the stress less the perfect supercell's, averaged over the defect's own symmetry. Charged formation energies have Kumagai and Oba's correction, with r²SCAN's static permittivity and its slope in the strain. Their dipoles take the band edge's own slope, in place of the program's estimated offset.", "known_error": "Against measurements, and as a share of their mean size, HSE06 missed the volumes of 12 dopants in Si, Ge, GaAs and diamond by 20% on average, the pressure shifts of 16 levels in Si, Ge, GaAs and InP by 19%, and the traceless dipoles of 6 defects in Si and diamond by 26%, with every clear sign right. Most of those levels' shifts are largely the band's own. No other host was checked, and so no oxide or nitride.", "definitions": "Strain and stress are positive in tension. The conventional cell's a lies along x and its b in the plane of x and y, and tensors are listed as xx, yy, zz, yz, xz and xy. The elastic dipole is minus the formation energy's slope in the strain, with the atoms' chemical potentials fixed. The relaxation volume is that energy's slope in the pressure, where 1 Å³ is 6.24 meV/GPa. It's the crystal's change of volume at a fixed number of sites. An atom's listed neighbours are only its nearest, and may leave out bonds that are over about a tenth longer. So these volumes and the series leave out the new site that a vacancy's atom may take elsewhere, which its formation volume and enthalpy would include. A charged defect's values depend on where its electrons go, and have the Fermi level tied to the valence band's top unless they name the conduction band. Where a strain splits either edge, dipoles and slopes take its mean, while the series takes the highest valence state and the lowest conduction one. Under biaxial strain the crystal is a film on the named plane with a free face, and under uniaxial stress a bar along the named direction with free sides, both by linear elasticity. Slopes are for the printed orientation under each equivalent plane or direction. The series takes at each sign the one that lowers the energy most, as if the defect could turn. Each charge is oriented and turned by itself, so the difference of two charges' printed slopes needn't be a level's.", "notes": ["At a biaxial strain of -2% in HSE06, the charge -1 may have changed its form, as an atom moved 0.30 Å and its spin moved."], "host_crystal": {"space_group": "F-43m", "a_b_c_Å": {"HSE06": [5.465, 5.465, 5.465], "DD-r²SCAN": [5.444, 5.444, 5.444], "r²SCAN": [5.452, 5.452, 5.452]}, "volume_per_atom_Å3": {"HSE06": 20.4, "DD-r²SCAN": 20.17, "r²SCAN": 20.26}, "bulk_modulus_GPa": {"HSE06": 88, "DD-r²SCAN": 91, "r²SCAN": 88}, "elastic_constants_in_HSE06_GPa": {"C11": 142, "C12": 61, "C44": 72}, "band_gap_eV": {"HSE06": 2.27, "DD-r²SCAN": 2.35, "r²SCAN": 1.85}, "gap_under_pressure_meV_per_GPa": {"HSE06": -19.7, "DD-r²SCAN": -18.0, "r²SCAN": -19.1, "G₀W₀": -13.3}, "dipole_to_add_per_unit_charge_for_the_conduction_band_in_HSE06_eV": [-1.7, -1.7, -1.7, 0.0, 0.0, 0.0]}, "states": [{"charge": 0, "net_spin_μB": 2, "structure_in_HSE06": {"point_group_within_0.04_Å": "3m", "in_words": "One H lies between the sites, with 1 P at 1.41 Å. A site of Ga, which in the perfect crystal has 4 neighbours at a mean 2.37 Å, is empty, with 3 P at 2.28 to 2.32 Å and 1 P at 2.54 Å from its middle. The largest moments, in μB, are 0.43 on P, 0.42 on P and 0.39 on P.", "nearest_atoms_Å": ["H 0.33 0.33 -0.33", "P 1.14 1.14 -1.14", "P -1.66 0.96 1.66", "P -1.68 -1.67 -0.97", "P 0.98 -1.68 1.68"]}, "Bader_charges_and_volumes_in_HSE06": "H -0.47 e and 8.3 Å³; the perfect host's Ga +0.97 e and 14.6 Å³; the perfect host's P -0.97 e and 26.2 Å³", "elastic_dipole_eV": {"HSE06": [-1.4, -1.4, -1.4, -1.6, -1.6, 1.6], "DD-r²SCAN": [-1.5, -1.5, -1.5, -1.6, -1.6, 1.6], "r²SCAN": [-1.8, -1.8, -1.8, -1.5, -1.5, 1.5]}, "relaxation_volume_Å3": {"HSE06": -2.5, "DD-r²SCAN": -2.6, "r²SCAN": -3.3}, "slopes_of_the_formation_energy": {"meV_per_%_of_biaxial_strain": {"(0 0 1), (0 1 0), (1 0 0)": {"HSE06": 16, "DD-r²SCAN": 17, "r²SCAN": 20}}, "meV_per_%_of_strain_under_uniaxial_stress": {"[1 1 0], [1 0 -1], [0 1 -1]": {"HSE06": -9, "DD-r²SCAN": -8, "r²SCAN": -6}, "[1 -1 0], [0 1 1], [1 0 1]": {"HSE06": 24, "DD-r²SCAN": 25, "r²SCAN": 26}}}}, {"charge": -1, "net_spin_μB": 1, "structure_in_HSE06": {"point_group_within_0.04_Å": "m", "in_words": "One H lies between the sites, with 1 P at 1.42 Å. A site of Ga, which in the perfect crystal has 4 neighbours at a mean 2.37 Å, is empty, with 2 P at 2.17 Å and 2 P at 2.44 to 2.52 Å from its middle. The largest moments, in μB, are 0.57 on P.", "nearest_atoms_Å": ["H -0.33 0.33 0.30", "P -1.13 1.13 1.15", "P 1.61 0.92 -1.53", "P -0.92 -1.61 -1.53", "P 1.74 -1.74 1.08"]}, "Bader_charges_and_volumes_in_HSE06": "H -0.44 e and 7.7 Å³", "elastic_dipole_eV": {"HSE06": [-1.8, -1.8, -3.7, 1.2, -1.2, 1.6], "DD-r²SCAN": [-1.8, -1.8, -3.8, 1.3, -1.3, 1.8], "r²SCAN": [-2.2, -2.2, -4.5, 1.4, -1.4, 1.7]}, "relaxation_volume_Å3": {"HSE06": -4.4, "DD-r²SCAN": -4.4, "r²SCAN": -5.5}, "relaxation_volume_with_the_Fermi_level_at_the_conduction_band_Å3": {"HSE06": -1.3, "DD-r²SCAN": -1.5, "r²SCAN": -2.4}, "slopes_of_the_formation_energy": {"meV_per_%_of_biaxial_strain": {"(0 0 1)": {"HSE06": 4, "DD-r²SCAN": 4, "r²SCAN": 6}, "(0 1 0), (1 0 0)": {"HSE06": 40, "DD-r²SCAN": 41, "r²SCAN": 49}}, "meV_per_%_of_strain_under_uniaxial_stress": {"[1 1 0]": {"HSE06": -15, "DD-r²SCAN": -17, "r²SCAN": -15}, "[1 -1 0]": {"HSE06": 19, "DD-r²SCAN": 20, "r²SCAN": 21}, "[1 0 -1], [0 1 1]": {"HSE06": 7, "DD-r²SCAN": 7, "r²SCAN": 9}, "[0 1 -1], [1 0 1]": {"HSE06": 32, "DD-r²SCAN": 33, "r²SCAN": 39}}}}, {"charge": -2, "net_spin_μB": 0, "structure_in_HSE06": {"point_group_within_0.04_Å": "3m", "in_words": "One H lies between the sites, with 1 P at 1.42 Å. A site of Ga, which in the perfect crystal has 4 neighbours at a mean 2.37 Å, is empty, with 3 P at 2.18 Å and 1 P at 2.50 Å from its middle.", "nearest_atoms_Å": ["H 0.31 -0.31 0.31", "P 1.13 -1.13 1.13", "P -1.56 -0.95 -1.56", "P 0.95 1.56 -1.56", "P -1.56 1.56 0.95"]}, "Bader_charges_and_volumes_in_HSE06": "H -0.41 e and 7.2 Å³", "elastic_dipole_eV": {"HSE06": [-3.7, -3.7, -3.7, 0.8, -0.8, 0.8], "DD-r²SCAN": [-3.6, -3.6, -3.6, 0.9, -0.9, 0.9], "r²SCAN": [-3.8, -3.8, -3.8, 0.9, -0.9, 0.9]}, "relaxation_volume_Å3": {"HSE06": -6.8, "DD-r²SCAN": -6.4, "r²SCAN": -6.9}, "relaxation_volume_with_the_Fermi_level_at_the_conduction_band_Å3": {"HSE06": -0.5, "DD-r²SCAN": -0.6, "r²SCAN": -0.7}, "slopes_of_the_formation_energy": {"meV_per_%_of_biaxial_strain": {"(0 0 1), (0 1 0), (1 0 0)": {"HSE06": 42, "DD-r²SCAN": 41, "r²SCAN": 43}}, "meV_per_%_of_strain_under_uniaxial_stress": {"[1 1 0], [1 0 -1], [0 1 1]": {"HSE06": 12, "DD-r²SCAN": 11, "r²SCAN": 12}, "[1 -1 0], [0 1 -1], [1 0 1]": {"HSE06": 29, "DD-r²SCAN": 29, "r²SCAN": 30}}}}], "levels": [{"transition": "(0/-1)", "above_the_valence_band_eV": {"HSE06": 0.48, "DD-r²SCAN": 0.53, "r²SCAN": 0.32}, "growth_of_its_distance_from_the_valence_band_meV_per_GPa": {"HSE06": -12, "DD-r²SCAN": -11, "r²SCAN": -14}, "growth_of_its_distance_from_the_conduction_band_meV_per_GPa": {"HSE06": -8, "DD-r²SCAN": -7, "r²SCAN": -5}}, {"transition": "(-1/-2)", "above_the_valence_band_eV": {"HSE06": 0.79, "DD-r²SCAN": 0.84, "r²SCAN": 0.59}, "growth_of_its_distance_from_the_valence_band_meV_per_GPa": {"HSE06": -15, "DD-r²SCAN": -12, "r²SCAN": -9}, "growth_of_its_distance_from_the_conduction_band_meV_per_GPa": {"HSE06": -5, "DD-r²SCAN": -5, "r²SCAN": -10}}], "agreement_of_the_methods": "Each of the defect's volumes and slopes has 3 methods. Of the 20 that aren't close to zero, they agree on every sign, and their range is a median 19% of the largest size. They agree on the order of the charges' volumes.", "series_in_HSE06": {"hydrostatic_pressure": {"volume_change_%": [-1.5, 0.0, 1.5], "pressure_GPa": [1.36, 0.0, -1.27], "band_gap_eV": [2.246, 2.271, 2.295], "charge_0": {"change_in_formation_energy_meV": [-30, 0, 12], "mean_distance_from_H_to_its_1_nearest_P_Å": [1.41, 1.411, 1.412], "mean_distance_from_an_empty_site_of_Ga_to_its_neighbours_Å": [2.318, 2.361, 2.404]}, "charge_-1": {"change_in_formation_energy_meV": [-45, 0, 27], "mean_distance_from_H_to_its_1_nearest_P_Å": [1.414, 1.415, 1.416], "mean_distance_from_an_empty_site_of_Ga_to_its_neighbours_Å": [2.283, 2.323, 2.363]}, "charge_-2": {"change_in_formation_energy_meV": [-64, 0, 47], "mean_distance_from_H_to_its_1_nearest_P_Å": [1.418, 1.418, 1.418], "mean_distance_from_an_empty_site_of_Ga_to_its_neighbours_Å": [2.226, 2.258, 2.291]}, "(0/-1)_above_the_valence_band_eV": [0.468, 0.484, 0.499], "(-1/-2)_above_the_valence_band_eV": [0.773, 0.792, 0.811]}, "biaxial_strain_on_(0 0 1)_unless_another_is_named": {"strain_%": [-2.0, -1.0, 0.0, 1.0, 2.0], "stress_GPa": [-3.21, -1.55, 0.0, 1.46, 2.82], "volume_change_per_unit_strain": 1.14, "band_gap_eV": [2.047, 2.16, 2.271, 2.114, 1.96], "rise_of_the_valence_top_beyond_its_mean_slope_meV": [82, 39, 0, 71, 138], "what_spin–orbit_coupling_would_add_to_that_rise_meV": [-1, -1, 0, -19, -24], "charge_0": {"change_in_formation_energy_meV": [-111, -37, 0, -9, -45], "mean_distance_from_H_to_its_1_nearest_P_Å": [1.411, 1.411, 1.411, 1.413, 1.413], "mean_distance_from_an_empty_site_of_Ga_to_its_neighbours_Å": [2.3, 2.332, 2.361, 2.411, 2.448]}, "charge_-1": {"plane": ["(0 1 0)", "(0 1 0)", null, "(0 0 1)", "(0 0 1)"], "change_in_formation_energy_meV": [-255, -97, 0, -76, -165], "mean_distance_from_H_to_its_1_nearest_P_Å": [1.415, 1.415, 1.415, 1.416, 1.416], "mean_distance_from_an_empty_site_of_Ga_to_its_neighbours_Å": [2.234, 2.287, 2.323, 2.35, 2.378]}, "charge_-2": {"change_in_formation_energy_meV": [-287, -130, 0, -109, -229], "mean_distance_from_H_to_its_1_nearest_P_Å": [1.417, 1.418, 1.418, 1.418, 1.418], "mean_distance_from_an_empty_site_of_Ga_to_its_neighbours_Å": [2.212, 2.235, 2.258, 2.284, 2.31]}, "(0/-1)_above_the_valence_band_eV": [0.34, 0.424, 0.484, 0.417, 0.364], "(-1/-2)_above_the_valence_band_eV": [0.759, 0.758, 0.792, 0.759, 0.728]}, "uniaxial_stress_along_[1 1 0]_unless_another_is_named": {"strain_%": [-1.0, 0.0, 1.0], "stress_GPa": [-1.5, 0.0, 1.44], "volume_change_per_unit_strain": 0.56, "band_gap_eV": [2.176, 2.271, 2.184], "rise_of_the_valence_top_beyond_its_mean_slope_meV": [60, 0, 34], "what_spin–orbit_coupling_would_add_to_that_rise_meV": [-17, 0, -6], "charge_0": {"direction": ["[1 -1 0]", null, "[1 1 0]"], "change_in_formation_energy_meV": [-35, 0, -16], "mean_distance_from_H_to_its_1_nearest_P_Å": [1.411, 1.411, 1.412], "mean_distance_from_an_empty_site_of_Ga_to_its_neighbours_Å": [2.348, 2.361, 2.38]}, "charge_-1": {"direction": ["[0 1 -1]", null, "[1 1 0]"], "change_in_formation_energy_meV": [-105, 0, -52], "mean_distance_from_H_to_its_1_nearest_P_Å": [1.415, 1.415, 1.414], "mean_distance_from_an_empty_site_of_Ga_to_its_neighbours_Å": [2.3, 2.323, 2.335]}, "charge_-2": {"direction": ["[1 -1 0]", null, "[1 1 0]"], "change_in_formation_energy_meV": [-154, 0, -60], "mean_distance_from_H_to_its_1_nearest_P_Å": [1.418, 1.418, 1.418], "mean_distance_from_an_empty_site_of_Ga_to_its_neighbours_Å": [2.247, 2.258, 2.271]}, "(0/-1)_above_the_valence_band_eV": [0.415, 0.484, 0.448], "(-1/-2)_above_the_valence_band_eV": [0.742, 0.792, 0.784]}}, "run_times": ["r²SCAN relaxation and search for lower states of the perfect supercell, in the DFT code (256 atoms): 223 s on 32 vCPUs (AMD EPYC).", "r²SCAN relaxation, in the DFT code, 5 runs (256 atoms): 175 to 531 s each on 32 vCPUs (AMD EPYC).", "HSE06 relaxation and search for lower states of the perfect supercell, in the DFT code (256 atoms): 81 s on one H100.", "HSE06 relaxation and search for lower states, in the DFT code, 3 runs (256 atoms): 79 to 108 s each on one H200.", "HSE06 relaxations and searches for lower states under strain of the perfect supercell, in the DFT code, 5 runs (256 atoms): 134 to 281 s each on one H200.", "HSE06 relaxations and searches for lower states under strain of the perfect supercell, in the DFT code (256 atoms): 145 s on one H100.", "HSE06 relaxations and searches for lower states under strain, in the DFT code, 3 runs (256 atoms): 584 to 706 s each on one H200.", "DD-r²SCAN relaxation and search for lower states of the perfect supercell, in the DFT code (256 atoms): 99 s on one H200.", "DD-r²SCAN relaxation and search for lower states, in the DFT code (256 atoms): 150 s on one H100.", "DD-r²SCAN relaxation and search for lower states, in the DFT code, 2 runs (256 atoms): 109 to 112 s each on one H200.", "r²SCAN relaxation and search for lower states, in the DFT code, 3 runs (256 atoms): 298 to 778 s each on 32 vCPUs (AMD EPYC)."]}